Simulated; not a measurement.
{"series": "Wet etching by H₃O⁺ (hydrolysis), with 3 further water molecules: Si(OH)₂R–OSiH₃", "what_changes": "the group R on the centre", "about": "These values are gathered from the members' own records, and the series may have further members that aren't given here. A pair of members is compared in the methods that have both. The methods disagree on it if two put it in opposite orders, each by more than any stated margin, and it's otherwise too close to tell if one is within that margin. Signs are counted likewise. A percentage is null where the mean size is within the margin. Agreement between methods doesn't show that they're right.", "quantities": [{"quantity": "the free-energy barrier at 25 °C, in kJ/mol, as the largest rise from the separate reactants, their complex or an intermediate", "methods_and_checks": ["Each cluster is a free molecule, whose name gives the bond that breaks after a dash, or as atoms 1 and 2 of its SMILES, and one step's rate isn't a film's etch rate. The functionals' values are def2-TZVPD single points by PySCF 2.15.1, in SMD water unless another continuum is named, on B3LYP-D4's structures, which a learned potential proposed, and with B3LYP-D4's vibrations. Any CCSD(T) is Psi4 1.11's DLPNO, with MP2's correction to the basis limit and ωB97M-V's solvation. The separate reactants are the cluster alone, and the etchant with its waters, each at 1 mol/L but for water, which is pure. Every method's barrier is along the path whose top is the lowest found by ωB97M-V, though it may start from a minimum beside that path, and every method's highest free energy is on that same path, which needn't be the lowest by the other methods. These calculations missed their check against measurements. ωB97M-V's barriers are 13 kJ/mol (17%) off on average for molecules in water, and order 49 of 53 clearly different pairs rightly, but its differences are about as far off as the measured ones are large. Against films' etch rates it's 27 kJ/mol (30%) off for Si, Ge and their compounds, and 44 (54%) too low for metals' oxides. It orders only 24 of 35 clear pairs of films rightly, and wrongly makes nitride faster than silica in dilute HF, and Ge slower than Si in H₂O₂.", {"for": ["Si(CH₃)(OH)₂–OSiH₃", "Si(C₂H₅)(OH)₂–OSiH₃", "Si(C₃H₇)(OH)₂–OSiH₃", "Si(CH(CH₃)₂)(OH)₂–OSiH₃", "Si(C(CH₃)₃)(OH)₂–OSiH₃", "Si(CH=CH₂)(OH)₂–OSiH₃", "Si(C₆H₅)(OH)₂–OSiH₃", "Si(CF₃)(OH)₂–OSiH₃", "Si(CH₂CH₂CF₃)(OH)₂–OSiH₃", "Si(CH₂Cl)(OH)₂–OSiH₃", "Si(CH₂OH)(OH)₂–OSiH₃", "Si(CH₂SiH₃)(OH)₂–OSiH₃"], "about": "H₃O⁺ has to stay beside the bond, and one of its own few waters attacks, so its barrier is probably higher than in a bath. "}, "Water's own path also runs in such a bath, so a barrier above water's doesn't mean that this etchant slows the step."], "members": [{"member": "Si(CH₃)(OH)₂–OSiH₃", "note": "Associative.", "PBE0-D3(BJ)": 87.5, "r²SCAN-D4": 85.2, "LC-ωPBE-D3(BJ)": 88.7, "CCSD(T)": 94.6, "ωB97M-V in C-PCM": 86.9}, {"member": "Si(C₂H₅)(OH)₂–OSiH₃", "note": "Associative.", "PBE0-D3(BJ)": 91.3, "r²SCAN-D4": 88.4, "LC-ωPBE-D3(BJ)": 92.5, "ωB97M-V in C-PCM": 91.5}, {"member": "Si(C₃H₇)(OH)₂–OSiH₃", "note": "Associative.", "PBE0-D3(BJ)": 90.7, "r²SCAN-D4": 88.9, "LC-ωPBE-D3(BJ)": 91.1}, {"member": "Si(CH(CH₃)₂)(OH)₂–OSiH₃", "note": "Associative.", "PBE0-D3(BJ)": 96.5, "r²SCAN-D4": 94.0, "LC-ωPBE-D3(BJ)": 97.0, "ωB97M-V in C-PCM": 97.1}, {"member": "Si(C(CH₃)₃)(OH)₂–OSiH₃", "note": "Associative.", "PBE0-D3(BJ)": 105.2, "LC-ωPBE-D3(BJ)": 105.9, "ωB97M-V in C-PCM": 108.1}, {"member": "Si(CH=CH₂)(OH)₂–OSiH₃", "note": "Associative. Its record lists a doubt.", "PBE0-D3(BJ)": 87.2, "r²SCAN-D4": 82.1, "LC-ωPBE-D3(BJ)": 88.6, "ωB97M-V in C-PCM": 87.4}, {"member": "Si(C₆H₅)(OH)₂–OSiH₃", "note": "Associative.", "PBE0-D3(BJ)": 80.4, "r²SCAN-D4": 77.0, "LC-ωPBE-D3(BJ)": 79.4, "ωB97M-V in C-PCM": 82.3}, {"member": "Si(CF₃)(OH)₂–OSiH₃", "note": "Associative.", "PBE0-D3(BJ)": 85.8, "r²SCAN-D4": 80.0, "LC-ωPBE-D3(BJ)": 87.1, "ωB97M-V in C-PCM": 89.6}, {"member": "Si(CH₂CH₂CF₃)(OH)₂–OSiH₃", "note": "Associative.", "PBE0-D3(BJ)": 96.3, "r²SCAN-D4": 92.0, "LC-ωPBE-D3(BJ)": 97.9, "ωB97M-V in C-PCM": 102.5}, {"member": "Si(CH₂Cl)(OH)₂–OSiH₃", "note": "Associative.", "PBE0-D3(BJ)": 92.5, "r²SCAN-D4": 88.7, "ωB97M-V in C-PCM": 92.8}, {"member": "Si(CH₂OH)(OH)₂–OSiH₃", "note": "Associative.", "PBE0-D3(BJ)": 81.2, "r²SCAN-D4": 76.6, "LC-ωPBE-D3(BJ)": 81.5, "ωB97M-V in C-PCM": 75.3}, {"member": "Si(CH₂NH₂)(OH)₂–OSiH₃", "note": "Associative.", "ωB97M-V": 69.6, "PBE0-D3(BJ)": 69.4, "r²SCAN-D4": 63.9, "LC-ωPBE-D3(BJ)": 65.7, "ωB97M-V in C-PCM": 77.7}, {"member": "Si((CH₂)₃NH₂)(OH)₂–OSiH₃", "note": "Associative. Its record lists a doubt.", "ωB97M-V": 89.1, "PBE0-D3(BJ)": 93.2, "r²SCAN-D4": 84.9, "LC-ωPBE-D3(BJ)": 89.7, "ωB97M-V in C-PCM": 101.8}, {"member": "Si(CH₂SiH₃)(OH)₂–OSiH₃", "note": "Associative.", "PBE0-D3(BJ)": 100.2, "r²SCAN-D4": 96.4, "LC-ωPBE-D3(BJ)": 99.7, "ωB97M-V in C-PCM": 99.6}]}, {"quantity": "the path's highest free energy above the separate reactants at 25 °C, in kJ/mol", "methods_and_checks": ["Each cluster is a free molecule, whose name gives the bond that breaks after a dash, or as atoms 1 and 2 of its SMILES, and one step's rate isn't a film's etch rate. The functionals' values are def2-TZVPD single points by PySCF 2.15.1, in SMD water unless another continuum is named, on B3LYP-D4's structures, which a learned potential proposed, and with B3LYP-D4's vibrations. Any CCSD(T) is Psi4 1.11's DLPNO, with MP2's correction to the basis limit and ωB97M-V's solvation. The separate reactants are the cluster alone, and the etchant with its waters, each at 1 mol/L but for water, which is pure. Every method's barrier is along the path whose top is the lowest found by ωB97M-V, though it may start from a minimum beside that path, and every method's highest free energy is on that same path, which needn't be the lowest by the other methods. These calculations missed their check against measurements. ωB97M-V's barriers are 13 kJ/mol (17%) off on average for molecules in water, and order 49 of 53 clearly different pairs rightly, but its differences are about as far off as the measured ones are large. Against films' etch rates it's 27 kJ/mol (30%) off for Si, Ge and their compounds, and 44 (54%) too low for metals' oxides. It orders only 24 of 35 clear pairs of films rightly, and wrongly makes nitride faster than silica in dilute HF, and Ge slower than Si in H₂O₂.", {"for": ["Si(CH₃)(OH)₂–OSiH₃", "Si(C₂H₅)(OH)₂–OSiH₃", "Si(C₃H₇)(OH)₂–OSiH₃", "Si(CH(CH₃)₂)(OH)₂–OSiH₃", "Si(C(CH₃)₃)(OH)₂–OSiH₃", "Si(CH=CH₂)(OH)₂–OSiH₃", "Si(C₆H₅)(OH)₂–OSiH₃", "Si(CF₃)(OH)₂–OSiH₃", "Si(CH₂CH₂CF₃)(OH)₂–OSiH₃", "Si(CH₂Cl)(OH)₂–OSiH₃", "Si(CH₂OH)(OH)₂–OSiH₃", "Si(CH₂SiH₃)(OH)₂–OSiH₃"], "about": "H₃O⁺ has to stay beside the bond, and one of its own few waters attacks, so its barrier is probably higher than in a bath. "}, "Water's own path also runs in such a bath, so a barrier above water's doesn't mean that this etchant slows the step."], "members": [{"member": "Si(CH₃)(OH)₂–OSiH₃", "PBE0-D3(BJ)": 87.5, "r²SCAN-D4": 85.2, "LC-ωPBE-D3(BJ)": 88.7, "CCSD(T)": 94.6, "ωB97M-V in C-PCM": 86.9}, {"member": "Si(C₂H₅)(OH)₂–OSiH₃", "PBE0-D3(BJ)": 91.3, "r²SCAN-D4": 88.4, "LC-ωPBE-D3(BJ)": 92.5, "ωB97M-V in C-PCM": 91.5}, {"member": "Si(C₃H₇)(OH)₂–OSiH₃", "PBE0-D3(BJ)": 90.7, "r²SCAN-D4": 88.9, "LC-ωPBE-D3(BJ)": 91.1}, {"member": "Si(CH(CH₃)₂)(OH)₂–OSiH₃", "PBE0-D3(BJ)": 96.5, "r²SCAN-D4": 94.0, "LC-ωPBE-D3(BJ)": 97.0, "ωB97M-V in C-PCM": 97.1}, {"member": "Si(C(CH₃)₃)(OH)₂–OSiH₃", "PBE0-D3(BJ)": 105.2, "LC-ωPBE-D3(BJ)": 105.9, "ωB97M-V in C-PCM": 108.1}, {"member": "Si(CH=CH₂)(OH)₂–OSiH₃", "PBE0-D3(BJ)": 87.2, "r²SCAN-D4": 82.1, "LC-ωPBE-D3(BJ)": 88.6, "ωB97M-V in C-PCM": 87.4}, {"member": "Si(C₆H₅)(OH)₂–OSiH₃", "PBE0-D3(BJ)": 80.4, "r²SCAN-D4": 77.0, "LC-ωPBE-D3(BJ)": 79.4, "ωB97M-V in C-PCM": 82.3}, {"member": "Si(CF₃)(OH)₂–OSiH₃", "PBE0-D3(BJ)": 85.8, "r²SCAN-D4": 80.0, "LC-ωPBE-D3(BJ)": 87.1, "ωB97M-V in C-PCM": 89.6}, {"member": "Si(CH₂CH₂CF₃)(OH)₂–OSiH₃", "PBE0-D3(BJ)": 96.3, "r²SCAN-D4": 92.0, "LC-ωPBE-D3(BJ)": 97.9, "ωB97M-V in C-PCM": 102.5}, {"member": "Si(CH₂Cl)(OH)₂–OSiH₃", "PBE0-D3(BJ)": 92.5, "r²SCAN-D4": 88.7, "ωB97M-V in C-PCM": 92.8}, {"member": "Si(CH₂OH)(OH)₂–OSiH₃", "PBE0-D3(BJ)": 81.2, "r²SCAN-D4": 76.6, "LC-ωPBE-D3(BJ)": 81.5, "ωB97M-V in C-PCM": 75.3}, {"member": "Si(CH₂NH₂)(OH)₂–OSiH₃", "ωB97M-V": 28.1, "PBE0-D3(BJ)": 22.7, "r²SCAN-D4": 17.0, "LC-ωPBE-D3(BJ)": 26.3, "ωB97M-V in C-PCM": 27.3}, {"member": "Si((CH₂)₃NH₂)(OH)₂–OSiH₃", "ωB97M-V": 57.8, "PBE0-D3(BJ)": 60.8, "r²SCAN-D4": 54.3, "LC-ωPBE-D3(BJ)": 61.2, "ωB97M-V in C-PCM": 59.6}, {"member": "Si(CH₂SiH₃)(OH)₂–OSiH₃", "PBE0-D3(BJ)": 100.2, "r²SCAN-D4": 96.4, "LC-ωPBE-D3(BJ)": 99.7, "ωB97M-V in C-PCM": 99.6}]}]}